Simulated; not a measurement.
{"formula": "Ra3Zr2S7", "space_group": "I4/mmm", "property": "Bader charges", "method": {"name": "r²SCAN+rVV10, with Bader's analysis of the density", "program": "our DFT code", "known_error": "In our tests on over 100 crystals, our DFT code's and VASP's mean charges of an element differed by 0.01 e in the median, and by about 0.3 e at most, in perchlorates, where our DFT code's match a calculation with all the electrons."}, "notes": ["Sites are numbered by element in the order of the structure's list, and are given only where an element's atoms differ by 0.05 e or more.", "A Bader charge is not an oxidation state: in a salt it's usually smaller, and in an alloy it also counts how the atoms share the space.", "Our own script averages the atoms' charges, and gives any maximum of the density on a bond between two like atoms of a non-metal or metalloid to those atoms.", "The values leave out spin–orbit coupling.", "The remaining notes are on the crystal's structure and ground state.", "Nearly all the compounds of Ra from which the hull is built are copies of like elements' compounds, so a missing competing phase is likelier than usual."], "caution": "The crystal's structure or ground state is in some doubt; see the notes after the results.", "values": {"mean_charges_e": {"Ra": 1.56, "Zr": 2.2, "S": -1.3}, "charges_of_unlike_sites_e": {"S1": -1.28, "S2": -1.35, "S3": -1.28}, "mean_basin_volumes_Å3": {"Ra": 31.1, "Zr": 12.0, "S": 30.3}}, "structure": {"cell": {"a": 5.023, "c": 26.119}, "sites": [["Ra", "2a", 0, 0, 0], ["Ra", "4e", 0, 0, 0.1816], ["Zr", "4e", 0, 0, 0.4014], ["S", "2b", 0, 0, 0.5], ["S", "4e", 0, 0, 0.3043], ["S", "8g", 0, 0.5, 0.0952]], "relaxed_in": "r²SCAN+rVV10", "starting_structure": "a guess, made by putting other elements into another crystal's structure, with its cell estimated from like compounds, by learned potentials and a fit to DFT's volumes"}, "ground_state": {"method": "r²SCAN+rVV10", "program": "our DFT code", "energy_above_hull_meV_per_atom": 0, "magnetic_order": "none"}, "notes_on_the_results": {"notes": ["The remaining notes are on the crystal's structure and ground state.", "At its size, the gap in r²SCAN+rVV10 is typically 20 to 40% too narrow, by our tests, and can be under half the real one."]}, "run_times": {"this_property": ["Our DFT code, r²SCAN+rVV10 single point with Bader charges (12 atoms, 128 k-points): 75 s on 4 vCPUs (Intel Xeon)."]}}